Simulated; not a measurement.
{"material": "P6₃/mmc Ti(10-10) on R-3c ScBO₃(10-14)", "family": "metals on semiconductors and insulators", "design": {"substrate": "ScBO3", "film": "Ti", "fit": 1}, "method": "One abrupt interface between two stoichiometric slabs in vacuum, at 0 K, with the film strained to the substrate. Indices are on the axes of each space group's standard setting. Each crystal was relaxed beforehand in r²SCAN+rVV10 in VASP. The learned potential PET-MAD ranked its faces and endings, and with D3 chose the arrangement, and but for magnetic metals and some other magnets set the film's thinning and inner displacements and each slab's far face, which DFT holds as they are. r²SCAN+rVV10 in our DFT code (PAW, 480 eV, dipole correction) relaxed up to 6 Å on each side of the interface, and the same atoms of each slab alone, for up to three pairs of endings. The values are those of the pair with the highest work of separation less the cost of its two cuts, which is the potential's less what the bare slabs gain in DFT. Band edges are those of the unstrained bulk crystals in HSE06, plus any spin–orbit shift from r²SCAN in VASP, lined up by the atoms' potentials in each slab's middle, and followed to the interface along any field there.", "check_against_measurements": {"summary": "The barriers were compared with published measurements on 249 pairs, whatever face was measured and with a pair's two barriers related by its measured gap, and were 0.45 eV off for electrons and 0.53 for holes (root mean square), with the largest misses on wide gaps. Their differences between two substrates under one metal beat predicting none, though for electrons only narrowly without the gaps of over 5 eV, but those between two metals on one substrate didn't: they were 0.44 eV off against 0.38, though 70% of those measured at 0.2 eV or more had the right sign. The works were compared with those of 62 pairs, mostly from liquid drops on ceramics or glass and then raised by 28% (the median by which the solid metals' calculated surface energies exceed their liquids' measured surface tensions), and were 0.76 J/m² too high on average, most of all on nitrides, SiC and diamond, and their differences were worse than predicting none (1.04 against 0.54 J/m²). The dipole is unchecked. Where two metals' barriers were calculated to differ by 0.65 eV or more, the measured difference was typically a third of that, so a ranking of metals is the calculation's, and may not hold in real contacts. The 25 electron barriers that were calculated at 0.6 eV or less, with 1.5 eV or more for holes, were 0.5 eV too low on average. About a fifth of the library was added after this comparison: most of its magnets, ordered alloys and semimetals, every crystal of over 24 atoms, and those with Pr, Nd or a noble gas. Eleven electron barriers with those metals, seven of them Cr's, were then 0.77 eV off, or 0.43 without Cr on BN, which was 2.2 eV too low. Three more were stopped unfinished.", "properties": {"electron barrier": {"bar": "missed, with an error in a change of substrate of 0.63 eV, against a bar of 0.40 and 1.31 for predicting no change", "least_change_taken_as_resolved": "0.65 eV"}, "hole barrier": {"bar": "missed, with an error in a change of substrate of 0.80 eV, against a bar of 0.40 and 1.71 for predicting no change", "least_change_taken_as_resolved": "0.8 eV"}}, "failed": {"a barrier's change between two metals on one substrate": "an error of 0.44 eV, against a bar of 0.40 and 0.38 for predicting no change", "work of separation": "an error in a change of 1.04 J/m², against a bar of 0.45 and 0.54 for predicting no change"}}, "known_limit": "Against measurements of liquid metals on crystals with a gap, this method's works of separation did worse than predicting no change. They are those of ideal, clean faces, and can be many times the measured ones, above all on diamond, SiC and nitrides. Our DFT code often warns that a k-mesh, which is shifted off Γ, lacks the crystal's symmetry. For 107 bulk crystals with that warning, the HSE06 gaps were within 0.1 eV of VASP's. Its effect on the slabs is untested.", "warnings": ["Nothing tests how far the two crystals would react in time, or whether this interface could be grown. Other faces, endings or oxygen contents can give very different values."], "substrate": {"formula": "ScBO3", "space_group": "R-3c", "lattice_lengths_A": [4.764, 4.764, 15.254], "face": "(10-14)", "cells_in_the_ending": 1, "outer_planes_before_relaxing": "O₂, Sc₂B₂O₂ at 0.8 Å, O₂ at 1.6 Å, O₂ at 2.8 Å", "on_the_relaxed_bare_face": "each element's outermost atom lies at a depth of 0.0 Å for O, 0.7 Å for B and 0.8 Å for Sc", "hse06_gap_eV": 6.32, "r2scan_rvv10_gap_without_spin_orbit_coupling_eV": 4.82, "spin_orbit_coupling_included": false, "bare_ionisation_energy_eV": 8.4, "bare_electron_affinity_eV": 2.09}, "film": {"formula": "Ti", "space_group": "P6_3/mmc", "lattice_lengths_A": [2.93, 2.93, 4.638], "face": "(10-10)", "cells_in_the_ending": 1, "outer_planes_before_relaxing": "Ti, Ti at 0.8 Å, Ti at 2.5 Å", "note": "The lattice lengths are the unstrained crystal's, and the bare levels the strained film's.", "bare_work_function_eV": 4.07}, "fit": "5 cells of Ti(10-10) on 2 of ScBO₃(10-14), with [0001] along [1-210], in 71.4 Å² and 190 atoms; the film is strained by +2.7% and +2.3% in the plane and −2.1% along its normal", "values": {"electron_barrier_eV": 1.55, "hole_barrier_eV": 4.77, "work_of_separation_J_per_m2": 1.88, "shortest_distance_across_A": 1.92, "interface_dipole_eV": 0.44}, "standard_errors": {}, "definitions": {"electron_barrier_eV": "The substrate's conduction edge less the Fermi level.", "hole_barrier_eV": "The Fermi level less the substrate's valence edge.", "work_of_separation_J_per_m2": "The energy to part the interface into two relaxed slabs, with the film still strained.", "shortest_distance_across_A": "The shortest distance between an atom of the substrate and one of the film.", "interface_dipole_eV": "How far joining raises the film's levels against the substrate's, from where a common vacuum level puts them."}, "search": ["the learned potential PET-MAD, with D3's dispersion, relaxed 32 placings, and has a work of separation of 2.02 J/m² for this one", "ScBO₃ ends, before relaxing and in one cell of its face, in O₂, Sc₂B₂O₂ at 0.8 Å, O₂ at 1.6 Å, O₂ at 2.8 Å", "Ti ends, before relaxing and in one cell of its face, in Ti, Ti at 0.8 Å, Ti at 2.5 Å"], "other_endings": [], "bonding": "shortest distance across 1.92 Å (Ti–O, the film's atom first); contacts within 1.17 times their covalent radii and 0.7 Å of both atoms' shortest: Ti–O 15.4 per nm² at 1.92–2.48 Å, Ti–B 7.0 per nm² at 2.42–2.73 Å, Ti–Sc 4.2 per nm² at 3.16–3.40 Å", "structure": {"cell_A": [[4.764, 0.0, 0.0], [0.0, 14.982, 0.0], [0.0, 0.0, 44.8]], "symbols": "O O Sc Sc B B O O O O O O Sc Sc B B O O O O O O Sc Sc B B O O O O O O Sc Sc B B O O O O O O Sc Sc B B O O O O O O Sc Sc B B O O O O O O Sc Sc B B O O O O O O Sc Sc B B O O O O O O Sc Sc B B O O O O O O Sc Sc B B O O O O O O Sc Sc B B O O O O O O Sc Sc B B O O O O O O Sc Sc B B O O O O O O Sc Sc B B O O O O Ti Ti Ti Ti Ti Ti Ti Ti Ti Ti Ti Ti Ti Ti Ti Ti Ti Ti Ti Ti Ti Ti Ti Ti Ti Ti Ti Ti Ti Ti Ti Ti Ti Ti Ti Ti Ti Ti Ti Ti Ti Ti Ti Ti Ti Ti Ti Ti Ti Ti", "substrate_atoms": 140, "positions_from_the_learned_potential_A": [[1.57, 5.29, 7.23], [3.19, 1.55, 7.23], [4.68, 0.56, 8.07], [0.08, 4.3, 8.07], [2.42, 2.4, 7.93], [2.34, 6.15, 7.93], [1.03, 2.39, 7.87], [3.73, 6.14, 7.87], [3.04, 3.33, 8.78], [1.72, 7.08, 8.79], [4.08, 0.82, 10.0], [0.68, 4.57, 10.0], [2.41, 3.57, 10.76], [2.35, 7.32, 10.76], [4.75, 5.46, 10.8], [0.01, 1.71, 10.8], [3.38, 5.46, 10.78], [1.38, 1.71, 10.78], [0.68, 6.33, 11.59], [4.08, 2.58, 11.6], [1.69, 3.86, 12.76], [3.07, 0.11, 12.76], [0.0, 6.61, 13.58], [0.0, 2.86, 13.58], [2.38, 0.99, 13.58], [2.38, 4.74, 13.58], [1.0, 0.99, 13.58], [3.76, 4.74, 13.58], [3.07, 1.87, 14.39], [1.69, 5.61, 14.39], [4.07, 6.89, 15.56], [0.69, 3.14, 15.56], [2.38, 2.15, 16.38], [2.38, 5.89, 16.38], [0.0, 4.02, 16.38], [0.0, 0.27, 16.38], [3.38, 4.02, 16.38], [1.38, 0.27, 16.38], [0.69, 4.9, 17.19], [4.07, 1.15, 17.19], [1.69, 2.43, 18.37], [3.07, 6.17, 18.37], [0.0, 5.18, 19.18], [0.0, 1.43, 19.18], [2.38, 7.05, 19.18], [2.38, 3.3, 19.18], [1.0, 7.05, 19.18], [3.76, 3.3, 19.18], [3.07, 0.44, 19.99], [1.69, 4.18, 19.99], [4.09, 5.45, 21.22], [0.7, 1.69, 21.2], [2.4, 0.7, 21.92], [2.38, 4.42, 21.92], [0.02, 2.56, 22.02], [0.02, 6.33, 22.02], [3.4, 2.54, 22.05], [1.4, 6.32, 22.04], [0.7, 3.43, 22.83], [4.1, 7.24, 22.8], [1.71, 1.0, 24.02], [3.01, 4.6, 23.98], [4.75, 3.77, 24.78], [0.11, 14.9, 24.76], [2.32, 5.56, 24.67], [2.31, 1.77, 24.97], [0.94, 5.57, 24.71], [3.68, 1.69, 25.23], [2.98, 6.64, 25.22], [1.58, 2.7, 25.72], [1.57, 12.78, 7.23], [3.19, 9.04, 7.23], [4.68, 8.05, 8.07], [0.08, 11.79, 8.07], [2.42, 9.89, 7.93], [2.34, 13.64, 7.93], [1.03, 9.88, 7.87], [3.73, 13.63, 7.87], [3.04, 10.82, 8.78], [1.72, 14.57, 8.79], [4.08, 8.31, 10.0], [0.68, 12.06, 10.0], [2.41, 11.06, 10.76], [2.35, 14.81, 10.76], [4.75, 12.95, 10.8], [0.01, 9.2, 10.8], [3.38, 12.95, 10.78], [1.38, 9.21, 10.78], [0.68, 13.82, 11.59], [4.08, 10.08, 11.6], [1.69, 11.35, 12.76], [3.07, 7.6, 12.76], [0.0, 14.1, 13.58], [0.0, 10.35, 13.58], [2.38, 8.48, 13.58], [2.38, 12.23, 13.58], [1.0, 8.48, 13.58], [3.76, 12.23, 13.58], [3.07, 9.36, 14.39], [1.69, 13.1, 14.39], [4.07, 14.38, 15.56], [0.69, 10.63, 15.56], [2.38, 9.64, 16.38], [2.38, 13.38, 16.38], [0.0, 11.51, 16.38], [0.0, 7.76, 16.38], [3.38, 11.51, 16.38], [1.38, 7.76, 16.38], [0.69, 12.39, 17.19], [4.07, 8.64, 17.19], [1.69, 9.92, 18.37], [3.07, 13.66, 18.37], [-0.0, 12.67, 19.18], [-0.0, 8.92, 19.18], [2.38, 14.54, 19.18], [2.38, 10.8, 19.18], [1.0, 14.54, 19.18], [3.76, 10.8, 19.18], [3.07, 7.93, 19.99], [1.69, 11.67, 19.99], [4.08, 12.98, 21.18], [0.71, 9.19, 21.17], [2.41, 8.2, 21.93], [2.4, 11.94, 21.89], [0.03, 10.08, 21.96], [0.01, 13.84, 22.0], [3.41, 10.06, 22.01], [1.39, 13.83, 22.02], [0.71, 11.0, 22.72], [4.08, 14.71, 22.83], [1.58, 8.71, 23.97], [3.11, 12.18, 23.91], [0.03, 11.23, 24.67], [0.07, 7.5, 24.8], [2.44, 13.02, 24.74], [2.3, 9.46, 24.84], [1.08, 13.09, 24.73], [3.68, 9.39, 24.96], [3.18, 13.8, 25.64], [1.71, 10.37, 25.72], [0.49, 4.97, 37.57], [2.88, 3.47, 36.85], [0.5, 3.48, 35.25], [2.88, 1.98, 34.51], [0.51, 4.98, 32.78], [2.89, 3.48, 32.01], [0.49, 3.47, 30.16], [2.85, 1.93, 29.41], [0.41, 5.13, 27.92], [2.78, 3.54, 27.29], [0.49, 7.97, 37.57], [2.88, 6.46, 36.85], [0.5, 6.48, 35.25], [2.88, 4.98, 34.51], [0.51, 7.98, 32.78], [2.89, 6.48, 32.01], [0.47, 6.47, 30.36], [2.85, 5.05, 29.59], [0.52, 7.98, 28.04], [2.93, 6.54, 27.16], [0.49, 10.96, 37.57], [2.88, 9.46, 36.85], [0.5, 9.47, 35.25], [2.88, 7.97, 34.51], [0.51, 10.98, 32.78], [2.89, 9.47, 32.01], [0.48, 9.51, 30.31], [2.88, 7.99, 29.61], [0.84, 10.91, 27.7], [3.31, 9.57, 27.09], [0.49, 13.96, 37.57], [2.88, 12.46, 36.85], [0.5, 12.47, 35.25], [2.88, 10.97, 34.51], [0.51, 13.97, 32.78], [2.89, 12.47, 32.01], [0.49, 12.46, 30.23], [2.9, 10.88, 29.54], [0.67, 14.07, 28.03], [3.35, 12.51, 27.37], [0.49, 1.98, 37.57], [2.88, 0.47, 36.85], [0.5, 0.48, 35.25], [2.88, 13.96, 34.51], [0.51, 1.99, 32.78], [2.89, 0.48, 32.01], [0.5, 0.54, 30.29], [2.94, 13.97, 29.62], [0.5, 2.0, 27.57], [3.07, 0.31, 27.16]], "relaxed_positions_A": [[1.57, 5.29, 7.23], [3.19, 1.55, 7.23], [4.68, 0.56, 8.07], [0.08, 4.3, 8.07], [2.42, 2.4, 7.93], [2.34, 6.15, 7.93], [1.03, 2.39, 7.87], [3.73, 6.14, 7.87], [3.04, 3.33, 8.78], [1.72, 7.08, 8.79], [4.08, 0.82, 10.0], [0.68, 4.57, 10.0], [2.41, 3.57, 10.76], [2.35, 7.32, 10.76], [4.75, 5.46, 10.8], [0.01, 1.71, 10.8], [3.38, 5.46, 10.78], [1.38, 1.71, 10.78], [0.68, 6.33, 11.59], [4.08, 2.58, 11.6], [1.69, 3.86, 12.76], [3.07, 0.11, 12.76], [0.0, 6.61, 13.58], [0.0, 2.86, 13.58], [2.38, 0.99, 13.58], [2.38, 4.74, 13.58], [1.0, 0.99, 13.58], [3.76, 4.74, 13.58], [3.07, 1.87, 14.39], [1.69, 5.61, 14.39], [4.07, 6.89, 15.56], [0.69, 3.14, 15.56], [2.38, 2.15, 16.38], [2.38, 5.89, 16.38], [0.0, 4.02, 16.38], [0.0, 0.27, 16.38], [3.38, 4.02, 16.38], [1.38, 0.27, 16.38], [0.69, 4.9, 17.19], [4.07, 1.15, 17.19], [1.69, 2.43, 18.37], [3.07, 6.17, 18.37], [0.0, 5.18, 19.18], [0.0, 1.43, 19.18], [2.38, 7.05, 19.18], [2.38, 3.3, 19.18], [1.0, 7.05, 19.18], [3.76, 3.3, 19.18], [3.07, 0.44, 19.99], [1.69, 4.18, 19.99], [4.1, 5.46, 21.17], [0.72, 1.69, 21.15], [2.41, 0.72, 22.04], [2.4, 4.43, 21.94], [0.04, 2.56, 21.96], [0.02, 6.34, 22.0], [3.43, 2.55, 22.0], [1.41, 6.31, 22.04], [0.72, 3.44, 22.76], [4.1, 7.22, 22.8], [1.77, 1.08, 24.04], [3.04, 4.59, 23.91], [4.73, 3.65, 24.74], [0.22, 14.94, 24.84], [2.34, 5.5, 24.63], [2.19, 1.58, 25.32], [0.97, 5.46, 24.79], [3.7, 1.65, 25.56], [2.99, 6.58, 25.19], [1.6, 2.83, 25.77], [1.57, 12.78, 7.23], [3.19, 9.04, 7.23], [4.68, 8.05, 8.07], [0.08, 11.79, 8.07], [2.42, 9.89, 7.93], [2.34, 13.64, 7.93], [1.03, 9.88, 7.87], [3.73, 13.63, 7.87], [3.04, 10.82, 8.78], [1.72, 14.57, 8.79], [4.08, 8.31, 10.0], [0.68, 12.06, 10.0], [2.41, 11.06, 10.76], [2.35, 14.81, 10.76], [4.75, 12.95, 10.8], [0.01, 9.2, 10.8], [3.38, 12.95, 10.78], [1.38, 9.21, 10.78], [0.68, 13.82, 11.59], [4.08, 10.08, 11.6], [1.69, 11.35, 12.76], [3.07, 7.6, 12.76], [0.0, 14.1, 13.58], [0.0, 10.35, 13.58], [2.38, 8.48, 13.58], [2.38, 12.23, 13.58], [1.0, 8.48, 13.58], [3.76, 12.23, 13.58], [3.07, 9.36, 14.39], [1.69, 13.1, 14.39], [4.07, 14.38, 15.56], [0.69, 10.63, 15.56], [2.38, 9.64, 16.38], [2.38, 13.38, 16.38], [0.0, 11.51, 16.38], [0.0, 7.76, 16.38], [3.38, 11.51, 16.38], [1.38, 7.76, 16.38], [0.69, 12.39, 17.19], [4.07, 8.64, 17.19], [1.69, 9.92, 18.37], [3.07, 13.66, 18.37], [0.0, 12.67, 19.18], [0.0, 8.92, 19.18], [2.38, 14.54, 19.18], [2.38, 10.8, 19.18], [1.0, 14.54, 19.18], [3.76, 10.8, 19.18], [3.07, 7.93, 19.99], [1.69, 11.67, 19.99], [4.09, 12.99, 21.17], [0.72, 9.19, 21.14], [2.42, 8.19, 21.99], [2.41, 11.94, 21.91], [0.04, 10.07, 21.95], [0.02, 13.85, 22.0], [3.42, 10.05, 21.98], [1.4, 13.83, 22.0], [0.72, 10.98, 22.73], [4.12, 14.72, 22.84], [1.6, 8.67, 23.93], [3.15, 12.15, 23.85], [0.06, 11.26, 24.73], [0.11, 7.45, 24.89], [2.5, 13.02, 24.68], [2.32, 9.45, 24.76], [1.14, 13.09, 24.71], [3.69, 9.33, 24.91], [3.27, 13.72, 25.59], [1.75, 10.37, 25.67], [0.44, 4.76, 37.54], [2.83, 3.25, 36.81], [0.45, 3.27, 35.21], [2.82, 1.77, 34.47], [0.45, 4.77, 32.75], [2.83, 3.27, 31.98], [0.38, 3.28, 30.01], [2.72, 1.65, 29.41], [0.4, 4.92, 27.76], [3.01, 3.26, 27.31], [0.44, 7.76, 37.54], [2.83, 6.25, 36.81], [0.45, 6.27, 35.21], [2.82, 4.76, 34.47], [0.45, 7.77, 32.75], [2.83, 6.26, 31.98], [0.44, 6.25, 30.29], [2.82, 4.87, 29.48], [0.43, 7.78, 28.01], [2.91, 6.44, 27.1], [0.44, 10.75, 37.54], [2.83, 9.25, 36.81], [0.45, 9.26, 35.21], [2.82, 7.76, 34.47], [0.45, 10.76, 32.75], [2.83, 9.26, 31.98], [0.46, 9.28, 30.31], [2.82, 7.81, 29.59], [0.62, 10.66, 27.73], [3.18, 9.33, 27.01], [0.44, 13.75, 37.54], [2.83, 12.24, 36.81], [0.45, 12.26, 35.21], [2.82, 10.76, 34.47], [0.45, 13.76, 32.75], [2.83, 12.26, 31.98], [0.45, 12.22, 30.27], [2.93, 10.73, 29.5], [0.48, 13.7, 27.99], [3.08, 12.23, 27.23], [0.44, 1.76, 37.54], [2.83, 0.26, 36.81], [0.45, 0.27, 35.21], [2.82, 13.75, 34.47], [0.45, 1.77, 32.75], [2.83, 0.27, 31.98], [0.4, 0.26, 30.23], [2.81, 13.72, 29.56], [0.59, 1.73, 27.33], [2.98, 0.16, 27.12]], "largest_force_eV_per_A": 0.052}, "run_times": ["structure search with the learned potential PET-MAD and D3 (190 atoms): 696 s on 16 vCPUs (AMD EPYC).", "r²SCAN+rVV10 potentials and edges of a bulk crystal in our DFT code (10 atoms): 5 s on 16 vCPUs (AMD EPYC).", "HSE06 band edges of a bulk crystal in our DFT code (10 atoms): 11 s on 16 vCPUs (Intel Xeon).", "r²SCAN+rVV10 relaxation of a slab in our DFT code, 3 runs (50 to 190 atoms): 90 to 1,645 s each on 16 vCPUs (AMD EPYC).", "r²SCAN+rVV10 single point of a slab in our DFT code, 3 runs (50 to 190 atoms): 58 to 489 s each on 16 vCPUs (AMD EPYC, Intel Xeon)."]}